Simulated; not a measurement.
{"series": "Thermal ALD from Co(tmeda)Cl2 and SiH4", "what_changes": "the film or its face", "about": "These values are gathered from the members' own records, and the series may have further members that aren't given here. A pair of members is compared in the methods that have both. The methods disagree on it if two put it in opposite orders, each by more than any stated margin, and it's otherwise too close to tell if one is within that margin. Signs are counted likewise. A percentage is null where the mean size is within the margin. Agreement between methods doesn't show that they're right.", "quantities": [{"quantity": "the lowest temperature at which the film grows, limited or not, in K", "methods_and_checks": ["Our own mean-field simulations of thermal ALD on one face of the film, every 25 °C from 50 to 650 °C, with rate constants from plane-wave DFT: rev-vdW-DF2's structures and vibrations, and each functional's single points. Doses are 10 Pa of the precursor for 2 s and 100 Pa of each co-reactant for 10 s. optB88-vdW is close kin to rev-vdW-DF2, and RPBE has no dispersion, which can give a molecule a false barrier to landing. The model has only the film's own surface and buries free carbon only where a quantity says so, so it can miss the decomposition that ends a real window. It assumes that by-products never return, so that an uphill cycle can run, that a dose of Si or B limits itself, and that just one layer of a compound film can react in a cycle, and mixes freely. It also assumes that H and a co-reactant's own species don't crowd the precursor's, though in DFT's layers they do. Many windows rest on that, so a note gives rev-vdW-DF2's value with shared crowding where it differs. Each cycle has its own list of steps, whose choice can change a carbon-bearing precursor's growth hundreds of times, and decide whether there is any. A full layer can jam, since a step's products need their whole size in it, which can give a false lack of growth. Growth can be very sensitive to those sizes: making one residue 7% smaller cut one cycle's a hundredfold, and giving fragments that differ only in H their own sizes, in place of one, moved some onsets by over 200 K, in several functionals alike. Growth counts as the film's where it's near its composition, the precursor doesn't go on depositing with its residues, and no one foreign solid stays favoured, with over one atom a nm² of its foreign elements on the face, through all the doses (in unlimited growth, the precursor's) of the last cycle, or of most of the last ones where they swing. One usually is after some dose, so a real film may be impure. Growth doesn't count as self-limited where a longer dose of the precursor, or of a co-reactant with Al or Zn, was found to raise the deposit steeply, to several layers. All four functionals put every checked deposition from a halide, a carbonyl or RuO4 too far uphill, by about half of its enthalpy's mean size, so a lack of growth, or etching, may be false even where they agree. This model missed our pass mark against published processes (70% of each outcome right, and temperatures within 50 K, better than guessing their median and 75% in order). So did an earlier version, whose cases guided its changes. It ran at its own doses, on flat faces, and is fitted to no case, but wasn't built blind to any. Growth counted, self-limited or not, at any temperature that the paper tried, unless one foreign solid stayed favoured. The figures are rev-vdW-DF2's. Its new cases are too few for a pass. Of 6 processes that grew the metal, it grew it in 3, but all of those are just old cases with one more dose. In 6 that grew an oxide or a nitride, it grew no metal, but nothing else either. For 7 precursors, its temperatures of decomposition were a mean 219 K from the published ones (42% of the absolute temperature; +162 K with its sign), or 120 K (23%; +40 K) if their carbon can become graphite, against 85 K for guessing their median. Many of the published ones are only upper bounds, and one is disputed. On the old cases, which are no test of the changes, it grew the metal in 19 of the 24 that did (RPBE in 4, and rev-vdW-DF2 in 2 if every adsorbate crowds every other), and wrongly in 3 of the 11 that didn't. It was off by 78 K (16%; +58 K) in 18 lowest reported temperatures of growth, against 47 K for guessing, and by 267 K (50%; +255 K) in 8 of decomposition, or 126 K (24%; +37 K) with graphite, against 86 K. Temperatures outside 50 to 650 °C count as those ends, and without graphite 9 of the 15 precursors didn't decompose below 650 °C. Most of the processes that grew the metal burn the ligands of Ru, Rh or Ir, and none confirms the model's growth from a chloride, or of a silicide or an aluminide. The model also missed our pass mark on published processes for Co, Cu, Ni, Pt, W and four nitrides, with no silicide or aluminide among them. They were listed beforehand, but the model was then changed after runs on closely related cycles, and a few weren't calculated. In rev-vdW-DF2 it grew the metal in 13 of 15 that did (7 if every adsorbate crowds every other, and 4 in RPBE), though two of those were only a Cu precursor's own decomposition. The count stayed at 13 until more of nitrogen's steps were added, which made it 14, but that came after these results had been seen, so the gain is no test. It grew the metal in just 2 of 12 more that had been set aside as poorer tests. It grew a conducting nitride in 2 of 10 that did, and only from 450 °C. Of 28 that gave an oxide, another nitride or nothing, it wrongly grew the conductor in 11 (4 with that crowding), and nothing in 14. With O₂ or O₃ as the only co-reactant, all 12 processes of Co, Cu, Ni and W really gave oxides, but it gave the metal in 7. It was off by a mean 122 K (23% of the absolute temperature; +89 K with its sign) in 11 lowest reported temperatures of growth, most of all on the nitrides, against 79 K for guessing their median. In 11 temperatures of decomposition, many only bounds and none on Cu or Ni, it was off by 264 K (51%; +264 K), or 135 K (26%; +84 K) with graphite, against 66 K. Those figures count as 650 °C the 2 that didn't grow below that, and the 7 that didn't decompose (1 with graphite)."], "members": [{"member": "Co(0001)", "note": "None up to 923 K in rev-vdW-DF2, r²SCAN+rVV10, optB88-vdW and RPBE. How much of it would form wasn't calculated. The precursor's carbon has no sink in the model's main runs, so any that stays shuts the face, and limits the growth by assumption. A lack of deposition by the precursor alone, or a window's upper end, is therefore no sign that it's stable. In the other limit, if its carbon can also become graphite with no barrier, which may be too easy, the precursor alone still stops up to 650 °C in rev-vdW-DF2. Other residues, or fragments that don't reach bare C, can still shut the face, so that is no sign of stability either. At 200 °C in optB88-vdW the cycles don't settle, but swing, and their mean is given. Such swings need the model's uniform layer, and may not be real. Near or below the simulated amounts of C*, DFT's layers rebuild the face or react, so their saturation is unsure, and a real face may go on reacting."}, {"member": "CoSi(100)", "note": "None up to 923 K in rev-vdW-DF2, r²SCAN+rVV10, optB88-vdW and RPBE. Any metal from the precursor by itself grows at this compound face's rates, though it would soon cover the face, so such growth may be false. As the precursor lands, a ligand already lets go of much of its hold on the metal, so its binding includes that, and its first barriers aren't those of the whole molecule. Whether a search finds such a form is partly chance, and can make similar precursors' binding differ by over 2 eV. The precursor's carbon has no sink in the model's main runs, so any that stays shuts the face, and limits the growth by assumption. A lack of deposition by the precursor alone, or a window's upper end, is therefore no sign that it's stable. In the other limit, if its carbon can also become graphite with no barrier, which may be too easy, the precursor alone first goes on depositing at 525 °C in rev-vdW-DF2. Only bare C atoms and chains become graphite, so any other fragments can jam the face, and delay that by over 100 K. In rev-vdW-DF2 at 250 to 400 °C a dose converts or removes nearly all of the main solid in the one layer within reach, so with a deeper reach it might go on."}, {"member": "CoSi₂(110)", "note": "None up to 923 K in r²SCAN+rVV10 and RPBE. With shared crowding, none. How much of it would form wasn't calculated. Any metal from the precursor by itself grows at this compound face's rates, though it would soon cover the face, so such growth may be false. The precursor's carbon has no sink in the model's main runs, so any that stays shuts the face, and limits the growth by assumption. A lack of deposition by the precursor alone, or a window's upper end, is therefore no sign that it's stable. In the other limit, if its carbon can also become graphite with no barrier, which may be too easy, the precursor alone first goes on depositing at 400 °C in rev-vdW-DF2. Only bare C atoms and chains become graphite, so any other fragments can jam the face, and delay that by over 100 K. Near or below the simulated amounts of SiCl*, DFT's layers rebuild the face or react, so their saturation is unsure, and a real face may go on reacting."}, {"member": "CoSi₂(111)", "note": "With shared crowding, 398 K. Any metal from the precursor by itself grows at this compound face's rates, though it would soon cover the face, so such growth may be false. As the precursor lands, a ligand already lets go of much of its hold on the metal, so its binding includes that, and its first barriers aren't those of the whole molecule. Whether a search finds such a form is partly chance, and can make similar precursors' binding differ by over 2 eV. The precursor's carbon has no sink in the model's main runs, so any that stays shuts the face, and limits the growth by assumption. A lack of deposition by the precursor alone, or a window's upper end, is therefore no sign that it's stable. In the other limit, if its carbon can also become graphite with no barrier, which may be too easy, the precursor alone first goes on depositing at 450 °C in rev-vdW-DF2. Only bare C atoms and chains become graphite, so any other fragments can jam the face, and delay that by over 100 K. In rev-vdW-DF2 at 150 to 400 °C a dose converts or removes nearly all of the main solid in the one layer within reach, so with a deeper reach it might go on. Near or below the simulated amounts of Cl*, DFT's layers rebuild the face or react, so their saturation is unsure, and a real face may go on reacting.", "optB88-vdW": 373.0}]}, {"quantity": "the lowest temperature at which the precursor by itself goes on depositing its metal, or a carbide, nitride, oxide or phosphide of it, in K", "methods_and_checks": ["Our own mean-field simulations of thermal ALD on one face of the film, every 25 °C from 50 to 650 °C, with rate constants from plane-wave DFT: rev-vdW-DF2's structures and vibrations, and each functional's single points. Doses are 10 Pa of the precursor for 2 s and 100 Pa of each co-reactant for 10 s. optB88-vdW is close kin to rev-vdW-DF2, and RPBE has no dispersion, which can give a molecule a false barrier to landing. The model has only the film's own surface and buries free carbon only where a quantity says so, so it can miss the decomposition that ends a real window. It assumes that by-products never return, so that an uphill cycle can run, that a dose of Si or B limits itself, and that just one layer of a compound film can react in a cycle, and mixes freely. It also assumes that H and a co-reactant's own species don't crowd the precursor's, though in DFT's layers they do. Many windows rest on that, so a note gives rev-vdW-DF2's value with shared crowding where it differs. Each cycle has its own list of steps, whose choice can change a carbon-bearing precursor's growth hundreds of times, and decide whether there is any. A full layer can jam, since a step's products need their whole size in it, which can give a false lack of growth. Growth can be very sensitive to those sizes: making one residue 7% smaller cut one cycle's a hundredfold, and giving fragments that differ only in H their own sizes, in place of one, moved some onsets by over 200 K, in several functionals alike. Growth counts as the film's where it's near its composition, the precursor doesn't go on depositing with its residues, and no one foreign solid stays favoured, with over one atom a nm² of its foreign elements on the face, through all the doses (in unlimited growth, the precursor's) of the last cycle, or of most of the last ones where they swing. One usually is after some dose, so a real film may be impure. Growth doesn't count as self-limited where a longer dose of the precursor, or of a co-reactant with Al or Zn, was found to raise the deposit steeply, to several layers. All four functionals put every checked deposition from a halide, a carbonyl or RuO4 too far uphill, by about half of its enthalpy's mean size, so a lack of growth, or etching, may be false even where they agree. This model missed our pass mark against published processes (70% of each outcome right, and temperatures within 50 K, better than guessing their median and 75% in order). So did an earlier version, whose cases guided its changes. It ran at its own doses, on flat faces, and is fitted to no case, but wasn't built blind to any. Growth counted, self-limited or not, at any temperature that the paper tried, unless one foreign solid stayed favoured. The figures are rev-vdW-DF2's. Its new cases are too few for a pass. Of 6 processes that grew the metal, it grew it in 3, but all of those are just old cases with one more dose. In 6 that grew an oxide or a nitride, it grew no metal, but nothing else either. For 7 precursors, its temperatures of decomposition were a mean 219 K from the published ones (42% of the absolute temperature; +162 K with its sign), or 120 K (23%; +40 K) if their carbon can become graphite, against 85 K for guessing their median. Many of the published ones are only upper bounds, and one is disputed. On the old cases, which are no test of the changes, it grew the metal in 19 of the 24 that did (RPBE in 4, and rev-vdW-DF2 in 2 if every adsorbate crowds every other), and wrongly in 3 of the 11 that didn't. It was off by 78 K (16%; +58 K) in 18 lowest reported temperatures of growth, against 47 K for guessing, and by 267 K (50%; +255 K) in 8 of decomposition, or 126 K (24%; +37 K) with graphite, against 86 K. Temperatures outside 50 to 650 °C count as those ends, and without graphite 9 of the 15 precursors didn't decompose below 650 °C. Most of the processes that grew the metal burn the ligands of Ru, Rh or Ir, and none confirms the model's growth from a chloride, or of a silicide or an aluminide. The model also missed our pass mark on published processes for Co, Cu, Ni, Pt, W and four nitrides, with no silicide or aluminide among them. They were listed beforehand, but the model was then changed after runs on closely related cycles, and a few weren't calculated. In rev-vdW-DF2 it grew the metal in 13 of 15 that did (7 if every adsorbate crowds every other, and 4 in RPBE), though two of those were only a Cu precursor's own decomposition. The count stayed at 13 until more of nitrogen's steps were added, which made it 14, but that came after these results had been seen, so the gain is no test. It grew the metal in just 2 of 12 more that had been set aside as poorer tests. It grew a conducting nitride in 2 of 10 that did, and only from 450 °C. Of 28 that gave an oxide, another nitride or nothing, it wrongly grew the conductor in 11 (4 with that crowding), and nothing in 14. With O₂ or O₃ as the only co-reactant, all 12 processes of Co, Cu, Ni and W really gave oxides, but it gave the metal in 7. It was off by a mean 122 K (23% of the absolute temperature; +89 K with its sign) in 11 lowest reported temperatures of growth, most of all on the nitrides, against 79 K for guessing their median. In 11 temperatures of decomposition, many only bounds and none on Cu or Ni, it was off by 264 K (51%; +264 K), or 135 K (26%; +84 K) with graphite, against 66 K. Those figures count as 650 °C the 2 that didn't grow below that, and the 7 that didn't decompose (1 with graphite)."], "members": [{"member": "Co(0001)", "note": "No temperature can be given in rev-vdW-DF2, r²SCAN+rVV10, optB88-vdW and RPBE. The precursor's carbon has no sink in the model's main runs, so any that stays shuts the face, and limits the growth by assumption. A lack of deposition by the precursor alone, or a window's upper end, is therefore no sign that it's stable. In the other limit, if its carbon can also become graphite with no barrier, which may be too easy, the precursor alone still stops up to 650 °C in rev-vdW-DF2. Other residues, or fragments that don't reach bare C, can still shut the face, so that is no sign of stability either. Near or below the simulated amounts of C*, DFT's layers rebuild the face or react, so their saturation is unsure, and a real face may go on reacting."}, {"member": "CoSi(100)", "note": "No temperature can be given in r²SCAN+rVV10 and RPBE. Any metal from the precursor by itself grows at this compound face's rates, though it would soon cover the face, so such growth may be false. As the precursor lands, a ligand already lets go of much of its hold on the metal, so its binding includes that, and its first barriers aren't those of the whole molecule. Whether a search finds such a form is partly chance, and can make similar precursors' binding differ by over 2 eV. The precursor's carbon has no sink in the model's main runs, so any that stays shuts the face, and limits the growth by assumption. A lack of deposition by the precursor alone, or a window's upper end, is therefore no sign that it's stable. In the other limit, if its carbon can also become graphite with no barrier, which may be too easy, the precursor alone first goes on depositing at 525 °C in rev-vdW-DF2. Only bare C atoms and chains become graphite, so any other fragments can jam the face, and delay that by over 100 K.", "optB88-vdW": 823.0}, {"member": "CoSi₂(110)", "note": "No temperature can be given in r²SCAN+rVV10 and RPBE. Any metal from the precursor by itself grows at this compound face's rates, though it would soon cover the face, so such growth may be false. The precursor's carbon has no sink in the model's main runs, so any that stays shuts the face, and limits the growth by assumption. A lack of deposition by the precursor alone, or a window's upper end, is therefore no sign that it's stable. In the other limit, if its carbon can also become graphite with no barrier, which may be too easy, the precursor alone first goes on depositing at 400 °C in rev-vdW-DF2. Only bare C atoms and chains become graphite, so any other fragments can jam the face, and delay that by over 100 K.", "rev-vdW-DF2": 673.0}, {"member": "CoSi₂(111)", "note": "No temperature can be given in rev-vdW-DF2, optB88-vdW and RPBE. With shared crowding, 773 K. Any metal from the precursor by itself grows at this compound face's rates, though it would soon cover the face, so such growth may be false. As the precursor lands, a ligand already lets go of much of its hold on the metal, so its binding includes that, and its first barriers aren't those of the whole molecule. Whether a search finds such a form is partly chance, and can make similar precursors' binding differ by over 2 eV. The precursor's carbon has no sink in the model's main runs, so any that stays shuts the face, and limits the growth by assumption. A lack of deposition by the precursor alone, or a window's upper end, is therefore no sign that it's stable. In the other limit, if its carbon can also become graphite with no barrier, which may be too easy, the precursor alone first goes on depositing at 450 °C in rev-vdW-DF2. Only bare C atoms and chains become graphite, so any other fragments can jam the face, and delay that by over 100 K. Near or below the simulated amounts of Cl*, DFT's layers rebuild the face or react, so their saturation is unsure, and a real face may go on reacting.", "r²SCAN+rVV10": 748.0}]}, {"quantity": "the lowest temperature at which one dose of the precursor by itself leaves a C atom a nm² in broken ligands, in K", "methods_and_checks": ["Our own mean-field simulations of thermal ALD on one face of the film, every 25 °C from 50 to 650 °C, with rate constants from plane-wave DFT: rev-vdW-DF2's structures and vibrations, and each functional's single points. Doses are 10 Pa of the precursor for 2 s and 100 Pa of each co-reactant for 10 s. optB88-vdW is close kin to rev-vdW-DF2, and RPBE has no dispersion, which can give a molecule a false barrier to landing. The model has only the film's own surface and buries free carbon only where a quantity says so, so it can miss the decomposition that ends a real window. It assumes that by-products never return, so that an uphill cycle can run, that a dose of Si or B limits itself, and that just one layer of a compound film can react in a cycle, and mixes freely. It also assumes that H and a co-reactant's own species don't crowd the precursor's, though in DFT's layers they do. Many windows rest on that, so a note gives rev-vdW-DF2's value with shared crowding where it differs. Each cycle has its own list of steps, whose choice can change a carbon-bearing precursor's growth hundreds of times, and decide whether there is any. A full layer can jam, since a step's products need their whole size in it, which can give a false lack of growth. Growth can be very sensitive to those sizes: making one residue 7% smaller cut one cycle's a hundredfold, and giving fragments that differ only in H their own sizes, in place of one, moved some onsets by over 200 K, in several functionals alike. Growth counts as the film's where it's near its composition, the precursor doesn't go on depositing with its residues, and no one foreign solid stays favoured, with over one atom a nm² of its foreign elements on the face, through all the doses (in unlimited growth, the precursor's) of the last cycle, or of most of the last ones where they swing. One usually is after some dose, so a real film may be impure. Growth doesn't count as self-limited where a longer dose of the precursor, or of a co-reactant with Al or Zn, was found to raise the deposit steeply, to several layers. All four functionals put every checked deposition from a halide, a carbonyl or RuO4 too far uphill, by about half of its enthalpy's mean size, so a lack of growth, or etching, may be false even where they agree. This model missed our pass mark against published processes (70% of each outcome right, and temperatures within 50 K, better than guessing their median and 75% in order). So did an earlier version, whose cases guided its changes. It ran at its own doses, on flat faces, and is fitted to no case, but wasn't built blind to any. Growth counted, self-limited or not, at any temperature that the paper tried, unless one foreign solid stayed favoured. The figures are rev-vdW-DF2's. Its new cases are too few for a pass. Of 6 processes that grew the metal, it grew it in 3, but all of those are just old cases with one more dose. In 6 that grew an oxide or a nitride, it grew no metal, but nothing else either. For 7 precursors, its temperatures of decomposition were a mean 219 K from the published ones (42% of the absolute temperature; +162 K with its sign), or 120 K (23%; +40 K) if their carbon can become graphite, against 85 K for guessing their median. Many of the published ones are only upper bounds, and one is disputed. On the old cases, which are no test of the changes, it grew the metal in 19 of the 24 that did (RPBE in 4, and rev-vdW-DF2 in 2 if every adsorbate crowds every other), and wrongly in 3 of the 11 that didn't. It was off by 78 K (16%; +58 K) in 18 lowest reported temperatures of growth, against 47 K for guessing, and by 267 K (50%; +255 K) in 8 of decomposition, or 126 K (24%; +37 K) with graphite, against 86 K. Temperatures outside 50 to 650 °C count as those ends, and without graphite 9 of the 15 precursors didn't decompose below 650 °C. Most of the processes that grew the metal burn the ligands of Ru, Rh or Ir, and none confirms the model's growth from a chloride, or of a silicide or an aluminide. The model also missed our pass mark on published processes for Co, Cu, Ni, Pt, W and four nitrides, with no silicide or aluminide among them. They were listed beforehand, but the model was then changed after runs on closely related cycles, and a few weren't calculated. In rev-vdW-DF2 it grew the metal in 13 of 15 that did (7 if every adsorbate crowds every other, and 4 in RPBE), though two of those were only a Cu precursor's own decomposition. The count stayed at 13 until more of nitrogen's steps were added, which made it 14, but that came after these results had been seen, so the gain is no test. It grew the metal in just 2 of 12 more that had been set aside as poorer tests. It grew a conducting nitride in 2 of 10 that did, and only from 450 °C. Of 28 that gave an oxide, another nitride or nothing, it wrongly grew the conductor in 11 (4 with that crowding), and nothing in 14. With O₂ or O₃ as the only co-reactant, all 12 processes of Co, Cu, Ni and W really gave oxides, but it gave the metal in 7. It was off by a mean 122 K (23% of the absolute temperature; +89 K with its sign) in 11 lowest reported temperatures of growth, most of all on the nitrides, against 79 K for guessing their median. In 11 temperatures of decomposition, many only bounds and none on Cu or Ni, it was off by 264 K (51%; +264 K), or 135 K (26%; +84 K) with graphite, against 66 K. Those figures count as 650 °C the 2 that didn't grow below that, and the 7 that didn't decompose (1 with graphite)."], "members": [{"member": "Co(0001)", "note": "None up to 923 K in RPBE. The precursor's carbon has no sink in the model's main runs, so any that stays shuts the face, and limits the growth by assumption. A lack of deposition by the precursor alone, or a window's upper end, is therefore no sign that it's stable. In the other limit, if its carbon can also become graphite with no barrier, which may be too easy, the precursor alone still stops up to 650 °C in rev-vdW-DF2. Other residues, or fragments that don't reach bare C, can still shut the face, so that is no sign of stability either. Near or below the simulated amounts of C*, DFT's layers rebuild the face or react, so their saturation is unsure, and a real face may go on reacting.", "r²SCAN+rVV10": 498.0}, {"member": "CoSi(100)", "note": "None up to 923 K in RPBE. Any metal from the precursor by itself grows at this compound face's rates, though it would soon cover the face, so such growth may be false. As the precursor lands, a ligand already lets go of much of its hold on the metal, so its binding includes that, and its first barriers aren't those of the whole molecule. Whether a search finds such a form is partly chance, and can make similar precursors' binding differ by over 2 eV. The precursor's carbon has no sink in the model's main runs, so any that stays shuts the face, and limits the growth by assumption. A lack of deposition by the precursor alone, or a window's upper end, is therefore no sign that it's stable. In the other limit, if its carbon can also become graphite with no barrier, which may be too easy, the precursor alone first goes on depositing at 525 °C in rev-vdW-DF2. Only bare C atoms and chains become graphite, so any other fragments can jam the face, and delay that by over 100 K."}, {"member": "CoSi₂(110)", "note": "None up to 923 K in RPBE. Perhaps lower in rev-vdW-DF2 and r²SCAN+rVV10. Any metal from the precursor by itself grows at this compound face's rates, though it would soon cover the face, so such growth may be false. The precursor's carbon has no sink in the model's main runs, so any that stays shuts the face, and limits the growth by assumption. A lack of deposition by the precursor alone, or a window's upper end, is therefore no sign that it's stable. In the other limit, if its carbon can also become graphite with no barrier, which may be too easy, the precursor alone first goes on depositing at 400 °C in rev-vdW-DF2. Only bare C atoms and chains become graphite, so any other fragments can jam the face, and delay that by over 100 K."}, {"member": "CoSi₂(111)", "note": "None up to 923 K in r²SCAN+rVV10 and RPBE. With shared crowding, 773 K. Any metal from the precursor by itself grows at this compound face's rates, though it would soon cover the face, so such growth may be false. As the precursor lands, a ligand already lets go of much of its hold on the metal, so its binding includes that, and its first barriers aren't those of the whole molecule. Whether a search finds such a form is partly chance, and can make similar precursors' binding differ by over 2 eV. The precursor's carbon has no sink in the model's main runs, so any that stays shuts the face, and limits the growth by assumption. A lack of deposition by the precursor alone, or a window's upper end, is therefore no sign that it's stable. In the other limit, if its carbon can also become graphite with no barrier, which may be too easy, the precursor alone first goes on depositing at 450 °C in rev-vdW-DF2. Only bare C atoms and chains become graphite, so any other fragments can jam the face, and delay that by over 100 K. Near or below the simulated amounts of Cl*, DFT's layers rebuild the face or react, so their saturation is unsure, and a real face may go on reacting.", "rev-vdW-DF2": 748.0, "optB88-vdW": 823.0}]}, {"quantity": "the lowest temperature at which the precursor by itself goes on depositing if its carbon can also become graphite with no barrier, in K", "methods_and_checks": ["Our own mean-field simulations of thermal ALD on one face of the film, every 25 °C from 50 to 650 °C, with rate constants from plane-wave DFT: rev-vdW-DF2's structures and vibrations, and each functional's single points. Doses are 10 Pa of the precursor for 2 s and 100 Pa of each co-reactant for 10 s. optB88-vdW is close kin to rev-vdW-DF2, and RPBE has no dispersion, which can give a molecule a false barrier to landing. The model has only the film's own surface and buries free carbon only where a quantity says so, so it can miss the decomposition that ends a real window. It assumes that by-products never return, so that an uphill cycle can run, that a dose of Si or B limits itself, and that just one layer of a compound film can react in a cycle, and mixes freely. It also assumes that H and a co-reactant's own species don't crowd the precursor's, though in DFT's layers they do. Many windows rest on that, so a note gives rev-vdW-DF2's value with shared crowding where it differs. Each cycle has its own list of steps, whose choice can change a carbon-bearing precursor's growth hundreds of times, and decide whether there is any. A full layer can jam, since a step's products need their whole size in it, which can give a false lack of growth. Growth can be very sensitive to those sizes: making one residue 7% smaller cut one cycle's a hundredfold, and giving fragments that differ only in H their own sizes, in place of one, moved some onsets by over 200 K, in several functionals alike. Growth counts as the film's where it's near its composition, the precursor doesn't go on depositing with its residues, and no one foreign solid stays favoured, with over one atom a nm² of its foreign elements on the face, through all the doses (in unlimited growth, the precursor's) of the last cycle, or of most of the last ones where they swing. One usually is after some dose, so a real film may be impure. Growth doesn't count as self-limited where a longer dose of the precursor, or of a co-reactant with Al or Zn, was found to raise the deposit steeply, to several layers. All four functionals put every checked deposition from a halide, a carbonyl or RuO4 too far uphill, by about half of its enthalpy's mean size, so a lack of growth, or etching, may be false even where they agree. This model missed our pass mark against published processes (70% of each outcome right, and temperatures within 50 K, better than guessing their median and 75% in order). So did an earlier version, whose cases guided its changes. It ran at its own doses, on flat faces, and is fitted to no case, but wasn't built blind to any. Growth counted, self-limited or not, at any temperature that the paper tried, unless one foreign solid stayed favoured. The figures are rev-vdW-DF2's. Its new cases are too few for a pass. Of 6 processes that grew the metal, it grew it in 3, but all of those are just old cases with one more dose. In 6 that grew an oxide or a nitride, it grew no metal, but nothing else either. For 7 precursors, its temperatures of decomposition were a mean 219 K from the published ones (42% of the absolute temperature; +162 K with its sign), or 120 K (23%; +40 K) if their carbon can become graphite, against 85 K for guessing their median. Many of the published ones are only upper bounds, and one is disputed. On the old cases, which are no test of the changes, it grew the metal in 19 of the 24 that did (RPBE in 4, and rev-vdW-DF2 in 2 if every adsorbate crowds every other), and wrongly in 3 of the 11 that didn't. It was off by 78 K (16%; +58 K) in 18 lowest reported temperatures of growth, against 47 K for guessing, and by 267 K (50%; +255 K) in 8 of decomposition, or 126 K (24%; +37 K) with graphite, against 86 K. Temperatures outside 50 to 650 °C count as those ends, and without graphite 9 of the 15 precursors didn't decompose below 650 °C. Most of the processes that grew the metal burn the ligands of Ru, Rh or Ir, and none confirms the model's growth from a chloride, or of a silicide or an aluminide. The model also missed our pass mark on published processes for Co, Cu, Ni, Pt, W and four nitrides, with no silicide or aluminide among them. They were listed beforehand, but the model was then changed after runs on closely related cycles, and a few weren't calculated. In rev-vdW-DF2 it grew the metal in 13 of 15 that did (7 if every adsorbate crowds every other, and 4 in RPBE), though two of those were only a Cu precursor's own decomposition. The count stayed at 13 until more of nitrogen's steps were added, which made it 14, but that came after these results had been seen, so the gain is no test. It grew the metal in just 2 of 12 more that had been set aside as poorer tests. It grew a conducting nitride in 2 of 10 that did, and only from 450 °C. Of 28 that gave an oxide, another nitride or nothing, it wrongly grew the conductor in 11 (4 with that crowding), and nothing in 14. With O₂ or O₃ as the only co-reactant, all 12 processes of Co, Cu, Ni and W really gave oxides, but it gave the metal in 7. It was off by a mean 122 K (23% of the absolute temperature; +89 K with its sign) in 11 lowest reported temperatures of growth, most of all on the nitrides, against 79 K for guessing their median. In 11 temperatures of decomposition, many only bounds and none on Cu or Ni, it was off by 264 K (51%; +264 K), or 135 K (26%; +84 K) with graphite, against 66 K. Those figures count as 650 °C the 2 that didn't grow below that, and the 7 that didn't decompose (1 with graphite)."], "members": [{"member": "Co(0001)", "note": "No temperature can be given in rev-vdW-DF2, r²SCAN+rVV10, optB88-vdW and RPBE. The precursor's carbon has no sink in the model's main runs, so any that stays shuts the face, and limits the growth by assumption. A lack of deposition by the precursor alone, or a window's upper end, is therefore no sign that it's stable. In the other limit, if its carbon can also become graphite with no barrier, which may be too easy, the precursor alone still stops up to 650 °C in rev-vdW-DF2. Other residues, or fragments that don't reach bare C, can still shut the face, so that is no sign of stability either. Near or below the simulated amounts of C*, DFT's layers rebuild the face or react, so their saturation is unsure, and a real face may go on reacting."}, {"member": "CoSi(100)", "note": "Any metal from the precursor by itself grows at this compound face's rates, though it would soon cover the face, so such growth may be false. As the precursor lands, a ligand already lets go of much of its hold on the metal, so its binding includes that, and its first barriers aren't those of the whole molecule. Whether a search finds such a form is partly chance, and can make similar precursors' binding differ by over 2 eV. The precursor's carbon has no sink in the model's main runs, so any that stays shuts the face, and limits the growth by assumption. A lack of deposition by the precursor alone, or a window's upper end, is therefore no sign that it's stable. In the other limit, if its carbon can also become graphite with no barrier, which may be too easy, the precursor alone first goes on depositing at 525 °C in rev-vdW-DF2. Only bare C atoms and chains become graphite, so any other fragments can jam the face, and delay that by over 100 K.", "r²SCAN+rVV10": 773.0, "optB88-vdW": 823.0, "RPBE": 873.0}, {"member": "CoSi₂(110)", "note": "No temperature can be given in RPBE. With shared crowding, none. Any metal from the precursor by itself grows at this compound face's rates, though it would soon cover the face, so such growth may be false. The precursor's carbon has no sink in the model's main runs, so any that stays shuts the face, and limits the growth by assumption. A lack of deposition by the precursor alone, or a window's upper end, is therefore no sign that it's stable. In the other limit, if its carbon can also become graphite with no barrier, which may be too easy, the precursor alone first goes on depositing at 400 °C in rev-vdW-DF2. Only bare C atoms and chains become graphite, so any other fragments can jam the face, and delay that by over 100 K.", "rev-vdW-DF2": 673.0, "r²SCAN+rVV10": 773.0}, {"member": "CoSi₂(111)", "note": "Any metal from the precursor by itself grows at this compound face's rates, though it would soon cover the face, so such growth may be false. As the precursor lands, a ligand already lets go of much of its hold on the metal, so its binding includes that, and its first barriers aren't those of the whole molecule. Whether a search finds such a form is partly chance, and can make similar precursors' binding differ by over 2 eV. The precursor's carbon has no sink in the model's main runs, so any that stays shuts the face, and limits the growth by assumption. A lack of deposition by the precursor alone, or a window's upper end, is therefore no sign that it's stable. In the other limit, if its carbon can also become graphite with no barrier, which may be too easy, the precursor alone first goes on depositing at 450 °C in rev-vdW-DF2. Only bare C atoms and chains become graphite, so any other fragments can jam the face, and delay that by over 100 K. Near or below the simulated amounts of Cl*, DFT's layers rebuild the face or react, so their saturation is unsure, and a real face may go on reacting.", "rev-vdW-DF2": 723.0, "r²SCAN+rVV10": 748.0, "optB88-vdW": 773.0}]}, {"quantity": "the width of the film's window of self-limited growth up to 400 °C, in K (25 for each temperature in it)", "methods_and_checks": ["Our own mean-field simulations of thermal ALD on one face of the film, every 25 °C from 50 to 650 °C, with rate constants from plane-wave DFT: rev-vdW-DF2's structures and vibrations, and each functional's single points. Doses are 10 Pa of the precursor for 2 s and 100 Pa of each co-reactant for 10 s. optB88-vdW is close kin to rev-vdW-DF2, and RPBE has no dispersion, which can give a molecule a false barrier to landing. The model has only the film's own surface and buries free carbon only where a quantity says so, so it can miss the decomposition that ends a real window. It assumes that by-products never return, so that an uphill cycle can run, that a dose of Si or B limits itself, and that just one layer of a compound film can react in a cycle, and mixes freely. It also assumes that H and a co-reactant's own species don't crowd the precursor's, though in DFT's layers they do. Many windows rest on that, so a note gives rev-vdW-DF2's value with shared crowding where it differs. Each cycle has its own list of steps, whose choice can change a carbon-bearing precursor's growth hundreds of times, and decide whether there is any. A full layer can jam, since a step's products need their whole size in it, which can give a false lack of growth. Growth can be very sensitive to those sizes: making one residue 7% smaller cut one cycle's a hundredfold, and giving fragments that differ only in H their own sizes, in place of one, moved some onsets by over 200 K, in several functionals alike. Growth counts as the film's where it's near its composition, the precursor doesn't go on depositing with its residues, and no one foreign solid stays favoured, with over one atom a nm² of its foreign elements on the face, through all the doses (in unlimited growth, the precursor's) of the last cycle, or of most of the last ones where they swing. One usually is after some dose, so a real film may be impure. Growth doesn't count as self-limited where a longer dose of the precursor, or of a co-reactant with Al or Zn, was found to raise the deposit steeply, to several layers. All four functionals put every checked deposition from a halide, a carbonyl or RuO4 too far uphill, by about half of its enthalpy's mean size, so a lack of growth, or etching, may be false even where they agree. This model missed our pass mark against published processes (70% of each outcome right, and temperatures within 50 K, better than guessing their median and 75% in order). So did an earlier version, whose cases guided its changes. It ran at its own doses, on flat faces, and is fitted to no case, but wasn't built blind to any. Growth counted, self-limited or not, at any temperature that the paper tried, unless one foreign solid stayed favoured. The figures are rev-vdW-DF2's. Its new cases are too few for a pass. Of 6 processes that grew the metal, it grew it in 3, but all of those are just old cases with one more dose. In 6 that grew an oxide or a nitride, it grew no metal, but nothing else either. For 7 precursors, its temperatures of decomposition were a mean 219 K from the published ones (42% of the absolute temperature; +162 K with its sign), or 120 K (23%; +40 K) if their carbon can become graphite, against 85 K for guessing their median. Many of the published ones are only upper bounds, and one is disputed. On the old cases, which are no test of the changes, it grew the metal in 19 of the 24 that did (RPBE in 4, and rev-vdW-DF2 in 2 if every adsorbate crowds every other), and wrongly in 3 of the 11 that didn't. It was off by 78 K (16%; +58 K) in 18 lowest reported temperatures of growth, against 47 K for guessing, and by 267 K (50%; +255 K) in 8 of decomposition, or 126 K (24%; +37 K) with graphite, against 86 K. Temperatures outside 50 to 650 °C count as those ends, and without graphite 9 of the 15 precursors didn't decompose below 650 °C. Most of the processes that grew the metal burn the ligands of Ru, Rh or Ir, and none confirms the model's growth from a chloride, or of a silicide or an aluminide. The model also missed our pass mark on published processes for Co, Cu, Ni, Pt, W and four nitrides, with no silicide or aluminide among them. They were listed beforehand, but the model was then changed after runs on closely related cycles, and a few weren't calculated. In rev-vdW-DF2 it grew the metal in 13 of 15 that did (7 if every adsorbate crowds every other, and 4 in RPBE), though two of those were only a Cu precursor's own decomposition. The count stayed at 13 until more of nitrogen's steps were added, which made it 14, but that came after these results had been seen, so the gain is no test. It grew the metal in just 2 of 12 more that had been set aside as poorer tests. It grew a conducting nitride in 2 of 10 that did, and only from 450 °C. Of 28 that gave an oxide, another nitride or nothing, it wrongly grew the conductor in 11 (4 with that crowding), and nothing in 14. With O₂ or O₃ as the only co-reactant, all 12 processes of Co, Cu, Ni and W really gave oxides, but it gave the metal in 7. It was off by a mean 122 K (23% of the absolute temperature; +89 K with its sign) in 11 lowest reported temperatures of growth, most of all on the nitrides, against 79 K for guessing their median. In 11 temperatures of decomposition, many only bounds and none on Cu or Ni, it was off by 264 K (51%; +264 K), or 135 K (26%; +84 K) with graphite, against 66 K. Those figures count as 650 °C the 2 that didn't grow below that, and the 7 that didn't decompose (1 with graphite)."], "members": [{"member": "Co(0001)", "note": "The precursor's carbon has no sink in the model's main runs, so any that stays shuts the face, and limits the growth by assumption. A lack of deposition by the precursor alone, or a window's upper end, is therefore no sign that it's stable. In the other limit, if its carbon can also become graphite with no barrier, which may be too easy, the precursor alone still stops up to 650 °C in rev-vdW-DF2. Other residues, or fragments that don't reach bare C, can still shut the face, so that is no sign of stability either. At 200 °C in optB88-vdW the cycles don't settle, but swing, and their mean is given. Such swings need the model's uniform layer, and may not be real. Near or below the simulated amounts of C*, DFT's layers rebuild the face or react, so their saturation is unsure, and a real face may go on reacting.", "rev-vdW-DF2": 0.0, "r²SCAN+rVV10": 0.0, "optB88-vdW": 0.0, "RPBE": 0.0}, {"member": "CoSi(100)", "note": "Any metal from the precursor by itself grows at this compound face's rates, though it would soon cover the face, so such growth may be false. As the precursor lands, a ligand already lets go of much of its hold on the metal, so its binding includes that, and its first barriers aren't those of the whole molecule. Whether a search finds such a form is partly chance, and can make similar precursors' binding differ by over 2 eV. The precursor's carbon has no sink in the model's main runs, so any that stays shuts the face, and limits the growth by assumption. A lack of deposition by the precursor alone, or a window's upper end, is therefore no sign that it's stable. In the other limit, if its carbon can also become graphite with no barrier, which may be too easy, the precursor alone first goes on depositing at 525 °C in rev-vdW-DF2. Only bare C atoms and chains become graphite, so any other fragments can jam the face, and delay that by over 100 K. In rev-vdW-DF2 at 250 to 400 °C a dose converts or removes nearly all of the main solid in the one layer within reach, so with a deeper reach it might go on.", "rev-vdW-DF2": 0.0, "r²SCAN+rVV10": 0.0, "optB88-vdW": 0.0, "RPBE": 0.0}, {"member": "CoSi₂(110)", "note": "With shared crowding, 0 K. Any metal from the precursor by itself grows at this compound face's rates, though it would soon cover the face, so such growth may be false. The precursor's carbon has no sink in the model's main runs, so any that stays shuts the face, and limits the growth by assumption. A lack of deposition by the precursor alone, or a window's upper end, is therefore no sign that it's stable. In the other limit, if its carbon can also become graphite with no barrier, which may be too easy, the precursor alone first goes on depositing at 400 °C in rev-vdW-DF2. Only bare C atoms and chains become graphite, so any other fragments can jam the face, and delay that by over 100 K. Near or below the simulated amounts of SiCl*, DFT's layers rebuild the face or react, so their saturation is unsure, and a real face may go on reacting.", "rev-vdW-DF2": 75.0, "r²SCAN+rVV10": 0.0, "RPBE": 0.0}, {"member": "CoSi₂(111)", "note": "With shared crowding, 150 K. Any metal from the precursor by itself grows at this compound face's rates, though it would soon cover the face, so such growth may be false. As the precursor lands, a ligand already lets go of much of its hold on the metal, so its binding includes that, and its first barriers aren't those of the whole molecule. Whether a search finds such a form is partly chance, and can make similar precursors' binding differ by over 2 eV. The precursor's carbon has no sink in the model's main runs, so any that stays shuts the face, and limits the growth by assumption. A lack of deposition by the precursor alone, or a window's upper end, is therefore no sign that it's stable. In the other limit, if its carbon can also become graphite with no barrier, which may be too easy, the precursor alone first goes on depositing at 450 °C in rev-vdW-DF2. Only bare C atoms and chains become graphite, so any other fragments can jam the face, and delay that by over 100 K. In rev-vdW-DF2 at 150 to 400 °C a dose converts or removes nearly all of the main solid in the one layer within reach, so with a deeper reach it might go on. Near or below the simulated amounts of Cl*, DFT's layers rebuild the face or react, so their saturation is unsure, and a real face may go on reacting."}]}]}